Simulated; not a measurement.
{"formula": "CaSO3", "space_group": "P2_1/c", "property": "orbital make-up of the electronic states", "method": {"name": "r²SCAN, with Löwdin's projections of the states", "program": "our DFT code", "known_error": "In our tests on 61 crystals, our DFT code and VASP agreed within 0.05 eV on a centre and 1 point on a share nine times in ten, but another choice of orbitals often changes a share by 10 to 60% of itself, and typically moves a centre by 0.1 eV, or by 0.3 for an early metal's d and 0.7 for a metal's p."}, "notes": ["Our DFT code projects the states on free atoms' orbitals, made orthogonal by Löwdin's method, and our own script averages over energy, so counts and shares are approximate.", "A shell's centre is the mean energy of the middle 80% of its filled states, over all its element's atoms, and its marks are the means around their 10% and 90% points. Its count includes its share of the bonds, so a formally empty shell has one too.", "What a shell has below the lowest energy that is counted, as in the 2s bands of N, O and F, is left out, so its count can be short.", "Energies are from the valence-band top, and states are counted down to −12 eV. A shell may have gaps between its marks, so its centre is a mean and needn't be a level. Weight in a distant band can pull a mark far out, and the centre too.", "The shares of the highest filled and the lowest empty state are means over any states that are degenerate with them. Those within 0.3 eV can differ, since a flatter band nearby can outweigh that state.", "The rest of the states lies in shells that aren't named, such as most elements' outer s, or in no orbital, as between the atoms. Most metals' empty p shells aren't projected on, so their neighbours' counts and shares take in part of that weight.", "The empty d shell of Ca is projected on for the shares, and not for the counts.", "The d shell of Ca is wide enough to take in part of the neighbours' states, so its weight in the filled states can be too high.", "The remaining notes are on the crystal's structure and ground state.", "The gap in r²SCAN is typically 20 to 30% too narrow, by our tests."], "values": {"filled_shells": {"S 3p": {"electrons_per_atom": 2.1, "centre_eV": -5.45, "lower_mark_eV": -7.1, "upper_mark_eV": -0.5}, "O 2p": {"electrons_per_atom": 5.0, "centre_eV": -3.6, "lower_mark_eV": -7.3, "upper_mark_eV": -1.2}}, "shares_within_0.3_eV_of_the_valence_band_top_percent": {"O 2p": 60, "S 3p": 19, "Ca 3d": 4, "the rest": 17}, "shares_within_0.3_eV_of_the_conduction_band_bottom_percent": {"Ca 3d": 38, "S 3p": 30, "O 2p": 11, "the rest": 21}, "shares_of_the_highest_filled_state_percent": {"O 2p": 61, "S 3p": 18, "Ca 3d": 4, "the rest": 17}, "shares_of_the_lowest_empty_state_percent": {"S 3p": 43, "Ca 3d": 18, "O 2p": 13, "the rest": 25}}, "structure": {"cell": {"a": 6.21, "b": 6.678, "c": 7.977, "beta": 127.73}, "sites": [["Ca", "4e", 0.165, 0.1425, 0.3781], ["S", "4e", 0.3411, 0.665, 0.5967], ["O", "4e", 0.0991, 0.685, 0.9876], ["O", "4e", 0.2158, 0.0105, 0.9424], ["O", "4e", 0.383, 0.5957, 0.7973]], "relaxed_in": "r²SCAN", "starting_structure": "a guess, made by putting other elements into another crystal's structure, and relaxing or resizing it with learned potentials"}, "ground_state": {"method": "r²SCAN", "program": "our DFT code", "energy_above_hull_meV_per_atom": 85, "magnetic_order": "none"}, "run_times": {"this_property": ["Our DFT code, r²SCAN single point with density of states, 2 runs (20 atoms, 4×4×4 k-mesh, 9×9×9 k-mesh for the density of states): 32 to 33 s each on 16 vCPUs (AMD EPYC).", "Of these, the runs added for the analysis of the shells (methods run: r²SCAN) used 8.8 vCPU-minutes.", "Of these, the runs added for the analysis of the band edges (methods run: r²SCAN) used 8.5 vCPU-minutes.", "A calculation may also rest on runs that weren't added for it."]}}